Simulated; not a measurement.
{"title": "Ordered monolayers of R–PO(OH)₂ (R = phenyl) on bare β-Ga₂O₃(010), rebuilt into ridges", "method": "Plane-wave PAW DFT in VASP 6.6.1, at 0 K with no vibrations. rev-vdW-DF2 relaxed the structures, and r²SCAN+rVV10, optB88-vdW and BEEF-vdW are single points on those. The three vdW-DFs use VASP's recommended PAW datasets at 500 eV, and r²SCAN+rVV10 harder ones at 600 eV. The single points have real-space projectors, a dipole correction and on a metal a finer mesh of k-points than the relaxations. Smearing is Gaussian, of 0.15 eV on a metal and otherwise 0.03, and energies are extrapolated to none. At each density, rigid molecules with extended chains were packed from random starts, the learned potential PET-MAD-S with D3 relaxed and varied the best of those, and DFT relaxed the lowest few. The free molecule is the lowest of up to four conformers, with its chain extended. A second search on the potential began from the lowest arrangements of the heads and their protons that it had found with ethyl tails.", "known_errors": "This kind of calculation missed our marks against measured monolayers, each of which was compared at its measured density, or else at the one with the lowest energy per molecule. For 33 layers the change of work function was off by 0.5 to 0.6 eV (69 to 87%, by the functional), mostly too negative, which is about as poor as guessing one value. Only 8 of those were measured from a clean face, and there rev-vdW-DF2 was off by 0.4 eV (56%). The tilts of 22 were off by 23° (109%), mostly too large. The thicknesses of 13 were off by 18%, and the densities of 18 by 19%, both mostly too small. The energies are unchecked. A second, harder search of 55 random layers found a packing over 0.1 eV lower for 3 of them, by up to 0.3 eV (16%). It moved their changes of work function, which depend strongly on the packing, by about 0.14 eV (12%) on average, and by up to 1.6 eV. Finer k-points moved 16 layers' energies by at most 0.02 eV (0.3% on average). The layer is a perfect crystal with at most three molecules in its cell, on a perfect face. So small a cell can space the heads unevenly, which overstates a layer's crowding. A real layer has disordered chains, domains and pinholes, and may rebuild the face, as thiolates do on Cu, Ag and Au by binding adatoms. The search started from the stated form of the head, with acidic protons free to move, so another form may be lower. No barrier to forming the layer, or to its falling apart, was calculated. The energies leave out the entropy that a gas loses on binding, and any solvent, so they don't by themselves say which density forms. ", "face": {"name": "bare β-Ga₂O₃(010), rebuilt into ridges", "made": "The slab was cut from the bulk crystal, with 6 planes, of which the lowest 2 are held. Its back is bare and relaxed. A wide search with a learned potential then found this form, in which a quarter of the top plane's Ga, each with two O, have moved on top of the rest, in rows, so that no Ga on that side has only three O. In rev-vdW-DF2, in our DFT code and a larger cell, it's 0.9 eV per nm² lower than the relaxed cut. It keeps the lattice constants of r²SCAN+rVV10, and was relaxed again in each layer's own cell.", "caveat": "A layer may bind the face as it was cut so much more strongly as to undo this form, which the search didn't try."}, "molecule": {"formula": "C₆H₇O₃P", "smiles": "OP(=O)(O)c1ccccc1", "R": "phenyl"}, "equation": "R–PO(OH)₂ → RPO₃H* + H*", "notation": "* marks what is on the face, and a negative energy is downhill from the clean face and the gas. The H* is on one of the face's anions. A tilt is from the face's normal, and the thickness runs from the clean face's highest atom to each molecule's highest, both other than H, and is averaged over the cell's molecules. The change of work function is that of the vacuum level over the face, against that under the slab. It leaves out band bending.", "layers": [{"molecules_per_nm²": 4.37, "area_per_molecule_Å²": 22.9, "molecules_in_the_cell": 3, "k_points": "2×3", "energy_of_the_equation_per_molecule_eV": {"rev-vdW-DF2": -3.06, "r²SCAN+rVV10": -3.53, "optB88-vdW": -3.38, "BEEF-vdW": -2.36}, "energy_per_area_in_rev-vdW-DF2_eV_per_nm²": -13.4, "change_of_work_function_eV": {"rev-vdW-DF2": -2.58, "r²SCAN+rVV10": -2.59, "optB88-vdW": -2.58, "BEEF-vdW": -2.51}, "tilt_of_each_tail_degrees": [15, 15, 12], "thickness_Å": 5.2, "each_molecule's_bonds_to_the_face_Å": ["O–Ga 1.94, O–Ga 2.03, O–Ga 2.04, O–Ga 2.05", "O–Ga 1.86, O–Ga 2.03", "O–Ga 1.90, O–Ga 1.92, O–Ga 2.02"], "packings_relaxed_with_the_potential": 480, "DFT's_other_packings_above_it_eV_per_molecule": [0.01, 0.03, 0.09], "notes_on_the_results": {"doubts": ["Protons moved as it relaxed. In each cell the molecules have given 6 to the face, where by the equation they give 3. The values are of the relaxed structure.", "One of the face's O has moved by 3.0 Å under the layer, and the values include that change of the face."]}}, {"molecules_per_nm²": 2.91, "area_per_molecule_Å²": 34.4, "molecules_in_the_cell": 2, "k_points": "2×3", "energy_of_the_equation_per_molecule_eV": {"rev-vdW-DF2": -3.77, "r²SCAN+rVV10": -4.3, "optB88-vdW": -4.08, "BEEF-vdW": -3.21}, "energy_per_area_in_rev-vdW-DF2_eV_per_nm²": -11.0, "change_of_work_function_eV": {"rev-vdW-DF2": -2.01, "r²SCAN+rVV10": -2.03, "optB88-vdW": -2.01, "BEEF-vdW": -1.96}, "tilt_of_each_tail_degrees": [48, 31], "thickness_Å": 4.1, "each_molecule's_bonds_to_the_face_Å": ["O–Ga 1.92, O–Ga 1.96, O–Ga 1.98", "O–Ga 1.95, O–Ga 2.00, O–Ga 2.03"], "packings_relaxed_with_the_potential": 480, "DFT's_other_packings_above_it_eV_per_molecule": [0.03, 0.12, 0.19], "notes_on_the_results": {"doubts": ["Protons moved as it relaxed. In each cell the molecules have given 4 to the face, where by the equation they give 2. The values are of the relaxed structure."]}}, {"molecules_per_nm²": 1.46, "area_per_molecule_Å²": 68.7, "molecules_in_the_cell": 1, "k_points": "2×3", "energy_of_the_equation_per_molecule_eV": {"rev-vdW-DF2": -4.17, "r²SCAN+rVV10": -4.83, "optB88-vdW": -4.45, "BEEF-vdW": -3.53}, "energy_per_area_in_rev-vdW-DF2_eV_per_nm²": -6.1, "change_of_work_function_eV": {"rev-vdW-DF2": -1.88, "r²SCAN+rVV10": -1.92, "optB88-vdW": -1.88, "BEEF-vdW": -1.85}, "tilt_of_each_tail_degrees": [36], "thickness_Å": 3.6, "each_molecule's_bonds_to_the_face_Å": ["O–Ga 1.97, O–Ga 2.02, O–Ga 2.02, O–Ga 2.12"], "packings_relaxed_with_the_potential": 240, "DFT's_other_packings_above_it_eV_per_molecule": [0.13, 0.42], "notes_on_the_results": {"doubts": ["Protons moved as it relaxed. In each cell the molecules have given 2 to the face, where by the equation they give 1. The values are of the relaxed structure.", "One of the face's Ga has moved by 1.3 Å under the layer, and the values include that change of the face."]}}], "between_the_densities": {"molecules_per_nm²_with_the_lowest_energy_per_molecule": {"rev-vdW-DF2": 1.46, "r²SCAN+rVV10": 1.46, "optB88-vdW": 1.46, "BEEF-vdW": 1.46}, "one_density_is_within_0.05_eV_of_the_lowest_in_every_method": true, "energy_of_each_added_molecule_eV": {"from 1.46 to 2.91 per nm²": {"rev-vdW-DF2": -3.4, "r²SCAN+rVV10": -3.8, "optB88-vdW": -3.7, "BEEF-vdW": -2.9}, "from 2.91 to 4.37 per nm²": {"rev-vdW-DF2": -1.6, "r²SCAN+rVV10": -2.0, "optB88-vdW": -2.0, "BEEF-vdW": -0.7}}, "note": "An added molecule's energy is a small difference between two layers, which magnifies their errors several times."}, "structure_of_one_layer": {"molecules_per_nm²": 4.37, "cell_Å": [[2.884, 11.854, 0.0], [-5.797, 0.0, 0.0], [0.0, 0.0, 36.0]], "atoms_Å": ["Ga -2.88 7.38 1.37 held", "Ga -0.05 4.48 1.37 held", "Ga 1.46 10.06 1.40 held", "Ga -4.38 1.80 1.40 held", "O -1.26 7.88 1.00 held", "O -1.66 3.98 1.00 held", "O 1.37 8.22 1.04 held", "O -4.30 3.64 1.04 held", "O -4.34 0.07 1.01 held", "O 1.42 11.79 1.01 held", "Ga -1.46 0.98 2.49 held", "Ga -1.47 10.88 2.49 held", "Ga -2.79 4.06 2.47 held", "Ga -0.13 7.80 2.47 held", "O 0.07 2.01 2.72 held", "O -2.99 9.85 2.72 held", "O -2.98 2.07 2.68 held", "O 0.05 9.79 2.68 held", "O 0.10 5.85 2.57 held", "O -3.03 6.01 2.57 held", "Ga -2.92 6.96 4.21", "Ga 0.00 4.91 4.19", "Ga 1.55 9.95 4.29", "Ga -4.46 1.88 4.25", "O -1.29 7.80 4.11", "O -1.63 4.07 4.09", "O 1.30 7.98 4.16", "O -4.22 3.89 4.12", "O -1.43 11.81 4.16", "O -1.48 0.02 4.15", "Ga -1.48 1.08 5.68", "Ga -1.44 10.76 5.70", "Ga -2.82 4.07 5.61", "Ga -0.14 7.82 5.68", "O 0.11 2.00 5.73", "O -3.05 2.08 5.69", "O 0.14 9.76 5.73", "O 0.08 5.92 5.71", "O -2.95 5.99 5.77", "Ga -2.89 6.93 7.39", "Ga 0.03 4.90 7.25", "Ga 1.59 9.92 7.38", "Ga -4.50 1.96 7.27", "O -1.27 7.80 7.27", "O -1.54 3.97 7.12", "O -1.44 11.89 7.18", "Ga -2.69 3.90 8.58", "Ga -4.51 1.81 10.24", "Ga -2.07 6.08 10.60", "Ga -0.15 7.98 8.87", "O -4.19 3.93 7.14", "O 0.08 5.91 8.82", "O -2.98 5.75 8.89", "O 1.36 7.97 7.41", "O -3.04 9.85 5.81", "O -1.46 0.00 7.21", "O -3.23 2.14 8.79", "O 0.05 2.32 8.76", "O 0.00 9.88 8.59", "O -1.70 7.86 10.06", "O -0.38 2.22 11.36", "P -1.75 2.88 11.56", "O -1.96 4.05 10.49", "O -3.07 2.05 11.51", "C -1.72 3.50 13.26", "C -0.60 3.24 14.06", "C -0.63 3.58 15.42", "C -1.75 4.20 15.97", "C -2.87 4.47 15.16", "C -2.86 4.09 13.82", "H -0.76 1.78 8.91", "H 0.27 2.75 13.63", "H 0.24 3.36 16.04", "H -1.77 4.48 17.02", "H -3.75 4.96 15.58", "H -3.74 4.28 13.20", "O -3.06 9.87 9.05", "P -3.15 11.05 10.09", "O -1.80 11.84 9.92", "O -4.42 11.85 9.85", "C -3.01 10.66 11.85", "C -1.77 10.24 12.38", "C -1.49 10.44 13.73", "C -2.42 11.07 14.55", "C -3.67 11.45 14.04", "C -3.96 11.24 12.70", "H -1.79 0.34 8.09", "H -1.02 9.80 11.73", "H -0.52 10.13 14.13", "H -2.18 11.27 15.60", "H -4.40 11.94 14.69", "H -4.90 11.61 12.28", "O -4.87 7.95 10.58", "P -4.96 6.88 11.69", "O -6.19 5.95 11.54", "O -3.62 6.07 11.69", "C -5.10 7.46 13.39", "C -6.25 7.14 14.13", "C -6.32 7.43 15.49", "C -5.24 8.03 16.14", "C -4.09 8.35 15.41", "C -4.01 8.06 14.05", "H -1.25 11.42 8.04", "H -7.08 6.63 13.64", "H -7.22 7.17 16.05", "H -5.29 8.26 17.20", "H -3.24 8.82 15.90", "H -3.10 8.30 13.49", "H -2.42 8.49 9.76", "H 1.01 5.78 9.17", "H 0.22 10.46 9.36"]}, "run_times": ["rev-vdW-DF2 relaxation of a molecule in VASP, with the learned potential PET-MAD-S choosing the steps, 2 runs (17 atoms): 363 to 450 s each on 32 vCPUs (AMD EPYC, Intel Xeon).", "single points of a molecule in VASP, in rev-vdW-DF2, optB88-vdW, BEEF-vdW (17 atoms): 207 s on 32 vCPUs (Intel Xeon).", "single points of a molecule in VASP, in r²SCAN+rVV10 (17 atoms): 248 s on 32 vCPUs (AMD EPYC).", "search over packings with the learned potential PET-MAD-S and D3, 69 runs (86 to 111 atoms): 640 to 2,026 s each on 32 vCPUs (AMD EPYC, Intel Xeon).", "rev-vdW-DF2 relaxation in VASP, with the learned potential PET-MAD-S choosing the steps, 15 runs (60 to 111 atoms): 437 to 5,693 s each on 32 vCPUs (AMD EPYC, Intel Xeon).", "single points in VASP, in rev-vdW-DF2, optB88-vdW, BEEF-vdW, 4 runs (60 to 111 atoms): 728 to 1,372 s each on 32 vCPUs (AMD EPYC, Intel Xeon).", "single points in VASP, in r²SCAN+rVV10, 4 runs (60 to 111 atoms): 2,432 to 3,801 s each on 32 vCPUs (AMD EPYC, Intel Xeon).", "single points in VASP, in rev-vdW-DF2, with spin, 3 runs (77 to 111 atoms): 417 to 752 s each on 32 vCPUs (Intel Xeon).", "search over packings with the learned potential PET-MAD-S and D3, 35 runs (73 to 77 atoms): 227 to 608 s each on 16 vCPUs (AMD EPYC, Intel Xeon)."]}